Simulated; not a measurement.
{"material": "I-4 Ni₃P(110) on P-4m2 InGaSb₂(100) [zincblende (110)]", "family": "metals on semiconductors and insulators", "design": {"substrate": "InGaSb2", "film": "Ni3P", "fit": 1}, "method": "One abrupt interface between two stoichiometric slabs in vacuum, at 0 K, with the film strained to the substrate. Indices are on the axes of each space group's standard setting. Each crystal was relaxed beforehand in r²SCAN+rVV10 in VASP. The learned potential PET-MAD ranked its faces and endings, and with D3 chose the arrangement, and but for magnetic metals and some other magnets set the film's thinning and inner displacements and each slab's far face, which DFT holds as they are. r²SCAN+rVV10 in our DFT code (PAW, 480 eV, dipole correction) relaxed up to 6 Å on each side of the interface, and the same atoms of each slab alone, for up to three pairs of endings. The values are those of the pair with the highest work of separation less the cost of its two cuts, which is the potential's less what the bare slabs gain in DFT. Band edges are those of the unstrained bulk crystals in HSE06, plus any spin–orbit shift from r²SCAN in VASP, lined up by the atoms' potentials in each slab's middle, and followed to the interface along any field there.", "check_against_measurements": {"summary": "The barriers were compared with published measurements on 249 pairs, whatever face was measured and with a pair's two barriers related by its measured gap, and were 0.45 eV off for electrons and 0.53 for holes (root mean square), with the largest misses on wide gaps. Their differences between two substrates under one metal beat predicting none, though for electrons only narrowly without the gaps of over 5 eV, but those between two metals on one substrate didn't: they were 0.44 eV off against 0.38, though 70% of those measured at 0.2 eV or more had the right sign. The works were compared with those of 62 pairs, mostly from liquid drops on ceramics or glass and then raised by 28% (the median by which the solid metals' calculated surface energies exceed their liquids' measured surface tensions), and were 0.76 J/m² too high on average, most of all on nitrides, SiC and diamond, and their differences were worse than predicting none (1.04 against 0.54 J/m²). The dipole is unchecked. Where two metals' barriers were calculated to differ by 0.65 eV or more, the measured difference was typically a third of that, so a ranking of metals is the calculation's, and may not hold in real contacts. The 25 electron barriers that were calculated at 0.6 eV or less, with 1.5 eV or more for holes, were 0.5 eV too low on average. About a fifth of the library was added after this comparison: most of its magnets, ordered alloys and semimetals, every crystal of over 24 atoms, and those with Pr, Nd or a noble gas. Eleven electron barriers with those metals, seven of them Cr's, were then 0.77 eV off, or 0.43 without Cr on BN, which was 2.2 eV too low. Three more were stopped unfinished.", "properties": {"electron barrier": {"bar": "missed, with an error in a change of substrate of 0.63 eV, against a bar of 0.40 and 1.31 for predicting no change", "least_change_taken_as_resolved": "0.65 eV"}, "hole barrier": {"bar": "missed, with an error in a change of substrate of 0.80 eV, against a bar of 0.40 and 1.71 for predicting no change", "least_change_taken_as_resolved": "0.8 eV"}}, "failed": {"a barrier's change between two metals on one substrate": "an error of 0.44 eV, against a bar of 0.40 and 0.38 for predicting no change", "work of separation": "an error in a change of 1.04 J/m², against a bar of 0.45 and 0.54 for predicting no change"}}, "known_limit": "Against measurements of liquid metals on crystals with a gap, this method's works of separation did worse than predicting no change. They are those of ideal, clean faces, and can be many times the measured ones, above all on diamond, SiC and nitrides.", "warnings": ["Under this face, InGaSb₂'s ordered cell has planes with unlike shares of In and Ga, where a random alloy's are alike. So its bare levels and the values belong to this ordering and ending, and needn't be the alloy's.", "InGaSb₂ is a small ordered cell, which stands for a crystal whose mixed atoms are usually disordered. Its gap and band edges may differ from a random one's by a few tenths of an eV.", "Nothing tests how far the two crystals would react in time, or whether this interface could be grown. Other faces, endings or oxygen contents can give very different values."], "caution": "Some of these results are doubtful; see the notes after them.", "substrate": {"formula": "InGaSb2", "space_group": "P-4m2", "lattice_lengths_A": [4.445, 4.445, 6.388], "face": "(100)", "cells_in_the_ending": 1, "outer_planes_before_relaxing": "GaSb, InSb at 2.2 Å", "on_the_relaxed_bare_face": "each element's outermost atom lies at a depth of 0.0 Å for Sb, 0.9 Å for Ga and 2.4 Å for In", "hse06_gap_eV": 0.11, "r2scan_rvv10_gap_without_spin_orbit_coupling_eV": 0.06, "spin_orbit_coupling_included": true, "bare_ionisation_energy_eV": 4.59, "bare_electron_affinity_eV": 4.47}, "film": {"formula": "Ni3P", "space_group": "I-4", "lattice_lengths_A": [8.844, 8.844, 4.317], "face": "(110)", "cells_in_the_ending": 1, "outer_planes_before_relaxing": "Ni₂, NiP at 0.4 Å, P at 1.0 Å, Ni at 1.3 Å", "on_the_relaxed_bare_face": "each element's outermost atom lies at a depth of 0.0 Å for Ni and 0.1 Å for P", "note": "The lattice lengths are the unstrained crystal's, and the bare levels the strained film's.", "bare_work_function_eV": 4.9}, "fit": "2 cells of Ni₃P(110) on 2 of InGaSb₂(100), with [001] along [010], in 56.8 Å² and 104 atoms; the film is strained by +3.0% and +2.1% in the plane and −2.1% along its normal", "values": {"electron_barrier_eV": -0.04, "hole_barrier_eV": 0.15, "work_of_separation_J_per_m2": 1.44, "shortest_distance_across_A": 2.43, "interface_dipole_eV": 0.46}, "standard_errors": {"electron_barrier_eV": 0.21, "hole_barrier_eV": 0.21, "interface_dipole_eV": 0.2, "shortest_distance_across_A": 0.03}, "definitions": {"electron_barrier_eV": "The substrate's conduction edge less the Fermi level.", "hole_barrier_eV": "The Fermi level less the substrate's valence edge.", "work_of_separation_J_per_m2": "The energy to part the interface into two relaxed slabs, with the film still strained.", "shortest_distance_across_A": "The shortest distance between an atom of the substrate and one of the film.", "interface_dipole_eV": "How far joining raises the film's levels against the substrate's, from where a common vacuum level puts them.", "standard_errors": "Rough allowances for tied endings, a field in a slab, charge in r²SCAN's bands or a semimetal's gap on the k-mesh. They aren't statistical, and leave out the method's own error."}, "search": ["the learned potential PET-MAD, with D3's dispersion, relaxed 32 placings of 2 pairs of endings, and has a work of separation of 1.45 J/m² for this one", "InGaSb₂ ends, before relaxing and in one cell of its face, in GaSb, InSb at 2.2 Å", "Ni₃P ends, before relaxing and in one cell of its face, in Ni₂, NiP at 0.4 Å, P at 1.0 Å, Ni at 1.3 Å", "InGaSb₂'s indices are on its ordered cell's axes, and its (100) is the (110) face of its parent zincblende"], "other_endings": ["in the same DFT with InGaSb₂ ending in InSb, GaSb at 2.2 Å, which ranks 0.01 J/m² behind: electron barrier 0.09 eV, hole barrier 0.03 eV, dipole +0.49 eV and work of separation 1.43 J/m², with a bare ionisation energy of 4.44 eV for InGaSb₂ and Ni–In nearest across (its joined cell's furthest atom, of In, moved 0.71 Å; less sure, for charge in r²SCAN's own bands)", "another pair of endings ties with the first, in this ranking or in the potential's alone, so its values could have come first"], "bonding": "shortest distance across 2.43 Å (Ni–Ga, the film's atom first); contacts within 1.17 times their covalent radii and 0.7 Å of both atoms' shortest: Ni–Ga 8.8 per nm² at 2.43–2.84 Å, Ni–Sb 10.6 per nm² at 2.45–2.77 Å", "structure": {"cell_A": [[4.445, 0.0, 0.0], [0.0, 12.776, 0.0], [0.0, 0.0, 46.08]], "symbols": "In Sb Ga Sb In Sb Ga Sb In Sb Ga Sb In Sb Ga Sb In Sb Ga Sb In Sb Ga Sb In Sb Ga Sb In Sb Ga Sb In Sb Ga Sb In Sb Ga Sb Ni Ni P Ni P Ni Ni Ni Ni Ni Ni P Ni P Ni Ni Ni Ni P Ni P Ni Ni Ni Ni Ni Ni P Ni P Ni Ni Ni Ni P Ni P Ni Ni Ni Ni Ni Ni P Ni P Ni Ni Ni Ni P Ni P Ni Ni Ni Ni Ni Ni P Ni P Ni Ni", "substrate_atoms": 40, "positions_from_the_learned_potential_A": [[4.44, 12.33, 7.44], [2.22, 4.46, 6.69], [2.23, 3.25, 9.07], [0.0, 1.75, 9.13], [0.0, 0.0, 11.35], [2.22, 4.68, 11.35], [2.22, 3.19, 13.57], [0.0, 1.71, 13.57], [0.0, 0.0, 15.8], [2.22, 4.68, 15.8], [2.22, 3.19, 18.02], [0.0, 1.71, 18.02], [0.0, 0.0, 20.24], [2.22, 4.68, 20.24], [2.27, 3.16, 22.43], [0.04, 1.66, 22.5], [4.26, 12.67, 24.71], [2.31, 4.74, 24.56], [1.86, 3.43, 26.79], [4.12, 1.87, 26.75], [4.44, 5.94, 7.44], [2.22, 10.85, 6.69], [2.23, 9.63, 9.07], [0.0, 8.14, 9.13], [0.0, 6.39, 11.35], [2.22, 11.07, 11.35], [2.22, 9.58, 13.57], [0.0, 8.1, 13.57], [0.0, 6.39, 15.8], [2.22, 11.07, 15.8], [2.22, 9.58, 18.02], [0.0, 8.1, 18.02], [0.0, 6.39, 20.24], [2.22, 11.07, 20.24], [2.17, 9.6, 22.45], [4.4, 8.13, 22.46], [0.1, 6.4, 24.64], [2.08, 10.95, 24.74], [2.77, 9.69, 27.02], [0.28, 7.73, 27.2], [3.52, 9.34, 39.39], [0.09, 6.88, 39.36], [1.25, 8.69, 39.24], [3.41, 4.52, 39.16], [1.2, 5.09, 38.9], [2.38, 6.94, 38.44], [2.22, 9.52, 37.4], [4.41, 8.23, 37.33], [0.01, 5.78, 37.07], [2.21, 4.54, 36.94], [2.27, 7.22, 36.03], [1.03, 9.13, 35.71], [3.29, 9.52, 35.16], [1.22, 5.48, 35.2], [0.0, 7.32, 34.86], [3.48, 4.86, 34.79], [1.28, 9.11, 33.51], [2.23, 6.66, 33.48], [3.46, 8.49, 33.14], [1.01, 4.49, 33.14], [3.25, 4.87, 32.58], [0.04, 6.77, 32.22], [0.03, 9.47, 31.41], [2.21, 8.19, 31.3], [2.15, 5.8, 30.94], [4.41, 4.47, 30.81], [0.11, 7.22, 29.78], [3.26, 9.17, 29.67], [1.11, 9.65, 28.91], [3.35, 5.44, 29.1], [2.37, 7.38, 28.64], [1.21, 4.8, 28.73], [1.29, 2.96, 39.39], [2.31, 0.49, 39.36], [3.47, 2.31, 39.24], [1.19, 10.91, 39.16], [3.42, 11.48, 38.9], [0.15, 0.55, 38.44], [4.44, 3.13, 37.4], [2.18, 1.85, 37.33], [2.23, 12.16, 37.07], [4.43, 10.92, 36.94], [0.05, 0.83, 36.03], [3.26, 2.74, 35.71], [1.06, 3.13, 35.16], [3.44, 11.87, 35.2], [2.23, 0.93, 34.86], [1.26, 11.25, 34.79], [3.48, 2.73, 33.51], [0.01, 0.28, 33.5], [1.22, 2.12, 33.14], [3.26, 10.87, 33.14], [1.03, 11.26, 32.61], [2.26, 0.37, 32.3], [2.23, 3.1, 31.4], [4.42, 1.83, 31.32], [4.35, 12.17, 30.99], [2.17, 10.87, 30.85], [2.28, 0.82, 29.93], [1.05, 2.72, 29.6], [3.24, 3.22, 28.93], [1.15, 11.87, 29.11], [4.44, 0.9, 28.96], [3.41, 11.21, 28.79]], "relaxed_positions_A": [[4.44, 12.33, 7.44], [2.22, 4.46, 6.69], [2.23, 3.25, 9.07], [0.0, 1.75, 9.13], [0.0, 0.0, 11.35], [2.22, 4.68, 11.35], [2.22, 3.19, 13.57], [0.0, 1.71, 13.57], [0.0, 0.0, 15.8], [2.22, 4.68, 15.8], [2.22, 3.19, 18.02], [0.0, 1.71, 18.02], [0.0, 0.0, 20.24], [2.22, 4.68, 20.24], [2.27, 3.15, 22.44], [0.04, 1.65, 22.51], [4.33, 12.67, 24.75], [2.32, 4.74, 24.58], [1.86, 3.4, 26.8], [4.11, 1.87, 26.74], [4.44, 5.94, 7.44], [2.22, 10.85, 6.69], [2.23, 9.63, 9.07], [0.0, 8.14, 9.13], [0.0, 6.39, 11.35], [2.22, 11.07, 11.35], [2.22, 9.58, 13.57], [0.0, 8.1, 13.57], [0.0, 6.39, 15.8], [2.22, 11.07, 15.8], [2.22, 9.58, 18.02], [0.0, 8.1, 18.02], [0.0, 6.39, 20.24], [2.22, 11.07, 20.24], [2.19, 9.58, 22.44], [4.41, 8.12, 22.46], [0.12, 6.4, 24.66], [2.14, 10.94, 24.74], [2.77, 9.66, 27.01], [0.23, 7.74, 27.2], [3.5, 9.35, 39.39], [0.08, 6.89, 39.37], [1.24, 8.7, 39.25], [3.4, 4.53, 39.17], [1.19, 5.1, 38.9], [2.36, 6.95, 38.45], [2.2, 9.53, 37.41], [4.39, 8.24, 37.33], [-0.01, 5.79, 37.07], [2.19, 4.55, 36.95], [2.26, 7.23, 36.04], [1.02, 9.14, 35.71], [3.27, 9.53, 35.17], [1.2, 5.49, 35.2], [-0.01, 7.33, 34.87], [3.47, 4.87, 34.8], [1.27, 9.11, 33.51], [2.23, 6.67, 33.48], [3.45, 8.5, 33.14], [1.02, 4.51, 33.14], [3.26, 4.88, 32.58], [0.04, 6.79, 32.22], [0.04, 9.46, 31.4], [2.2, 8.19, 31.31], [2.13, 5.79, 30.97], [4.4, 4.47, 30.8], [0.11, 7.23, 29.76], [3.25, 9.16, 29.67], [1.12, 9.67, 28.88], [3.32, 5.45, 29.13], [2.34, 7.37, 28.64], [1.19, 4.81, 28.73], [1.28, 2.97, 39.39], [2.3, 0.5, 39.37], [3.46, 2.32, 39.25], [1.18, 10.92, 39.17], [3.41, 11.49, 38.9], [0.14, 0.56, 38.45], [4.43, 3.14, 37.41], [2.17, 1.86, 37.33], [2.22, 12.17, 37.07], [4.42, 10.93, 36.95], [0.04, 0.84, 36.04], [3.24, 2.75, 35.71], [1.05, 3.14, 35.17], [3.43, 11.88, 35.2], [2.21, 0.94, 34.87], [1.25, 11.26, 34.8], [3.48, 2.74, 33.52], [0.0, 0.28, 33.5], [1.21, 2.13, 33.14], [3.26, 10.87, 33.14], [1.04, 11.27, 32.61], [2.27, 0.39, 32.31], [2.23, 3.1, 31.41], [4.4, 1.83, 31.33], [4.35, 12.17, 30.99], [2.18, 10.88, 30.84], [2.28, 0.81, 29.93], [1.04, 2.73, 29.61], [3.22, 3.24, 28.94], [1.14, 11.88, 29.11], [4.43, 0.92, 28.98], [3.4, 11.2, 28.78]], "largest_force_eV_per_A": 0.01}, "notes_on_the_results": {"warnings": ["r²SCAN inverts InGaSb₂'s bands, at least with spin–orbit coupling, so its shifts are those of its p and s levels at Γ, which were told apart once beforehand. Its edges are less sure for that.", "The Fermi level has reached r²SCAN's own conduction band, whose carriers hold it back, so the barriers are less sure. The edges are read just behind the relaxed atoms.", "A negative barrier's size isn't reliable, since the edges were corrected after the charge had settled, and the k-mesh misses the band's extremum. It means that there is little or no barrier, and that the other is about the gap."]}, "run_times": ["structure search with the learned potential PET-MAD and D3 (104 atoms): 226 s on 16 vCPUs (AMD EPYC).", "r²SCAN+rVV10 potentials and edges of a bulk crystal in our DFT code (4 atoms): 4 s on 16 vCPUs (AMD EPYC).", "HSE06 band edges of a bulk crystal in our DFT code (4 atoms): 6 s on 16 vCPUs (AMD EPYC).", "r²SCAN+rVV10 relaxation of a slab in our DFT code, 5 runs (40 to 104 atoms): 51 to 392 s each on 16 vCPUs (AMD EPYC).", "r²SCAN+rVV10 single point of a slab in our DFT code, 5 runs (40 to 104 atoms): 73 to 443 s each on 16 vCPUs (AMD EPYC)."]}